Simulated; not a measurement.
{"series": "Adsorption of the compounds MCl4 on Si(111), with one Cl on each top Si atom, beyond DFT", "what_changes": "the central atom M", "about": "These values are gathered from the members' own records, and the series may have further members that aren't given here. A pair of members is compared in the methods that have both. The methods disagree on it if two put it in opposite orders, each by more than any stated margin, and it's otherwise too close to tell if one is within that margin. Signs are counted likewise. A percentage is null where the mean size is within the margin. Agreement between methods doesn't show that they're right.", "quantities": [{"quantity": "adsorption energy, in eV", "methods_and_checks": ["Plane-wave PAW DFT, with one adsorbate in a periodic slab's cell. A learned potential proposed the poses, r²SCAN+rVV10 relaxed the best, and the other functionals took its lowest structure, which they relaxed again on metals and left as it was elsewhere, so another form may be lower in them. Each value is for the lowest structure found in which the adsorbate stays whole, counted from the clean slab and the free adsorbate, and is negative for binding. A member that reacted in every start, or in effect in its lowest structure, is missing. Reactions weren't searched for and no barrier was calculated, so a member with no remark on a lower product may be only metastable too. Members can also differ in their cell, as each one's coverage shows, and unlike surfaces in their slab's thickness and in how fully they're ended. The methods beyond DFT are single points on r²SCAN+rVV10's structures. The RPA takes the whole slab and PBEsol's orbitals, and rSE adds renormalised single excitations. A CCSD(T)-corrected value is RPA+rSE's on the slab, or failing that r²SCAN+rVV10's, plus CCSD(T)'s difference from it on a capped cluster."], "members": [{"member": "SiCl4", "note": "0.9 per nm²; no bond to the surface; in r²SCAN+rVV10 its class is unchecked against measurements; in CCSD(T) its class is unchecked against measurements", "CCSD(T)-corrected": -0.31, "RPA+rSE": -0.3, "RPA": -0.25, "r²SCAN+rVV10": -0.3, "rev-vdW-DF2": -0.28, "RPBE-D3": -0.27, "HSE06-D3": -0.37, "ωB97M-V": -0.35}, {"member": "HfCl4", "note": "0.9 per nm²; no bond to the surface; in r²SCAN+rVV10 its class is unchecked against measurements; in CCSD(T) its class is unchecked against measurements", "CCSD(T)-corrected": -0.34, "RPA+rSE": -0.34, "RPA": -0.29, "r²SCAN+rVV10": -0.34, "rev-vdW-DF2": -0.3, "RPBE-D3": -0.31, "HSE06-D3": -0.45, "ωB97M-V": -0.39}], "agreement": {"margin": 0.05, "all methods": {"on_each_member's_sign": {"agree": 2, "disagree": 0}, "on_each_pair's_order": {"agree": 0, "disagree": 0, "too_close_to_tell": 1}}, "RPA+rSE against CCSD(T)-corrected": {"on_each_member's_sign": {"agree": 2, "disagree": 0}, "on_each_pair's_order": {"agree": 0, "disagree": 0, "too_close_to_tell": 1}, "mean_difference": 0.005, "mean_absolute_difference_as_percent_of_the_mean_size": 1.5, "mean_absolute_difference_in_changes_between_members_as_percent_of_their_mean_size": null}, "RPA against CCSD(T)-corrected": {"on_each_member's_sign": {"agree": 2, "disagree": 0}, "on_each_pair's_order": {"agree": 0, "disagree": 0, "too_close_to_tell": 1}, "mean_difference": 0.055, "mean_absolute_difference_as_percent_of_the_mean_size": 16.9, "mean_absolute_difference_in_changes_between_members_as_percent_of_their_mean_size": null}, "r²SCAN+rVV10 against CCSD(T)-corrected": {"on_each_member's_sign": {"agree": 2, "disagree": 0}, "on_each_pair's_order": {"agree": 0, "disagree": 0, "too_close_to_tell": 1}, "mean_difference": 0.005, "mean_absolute_difference_as_percent_of_the_mean_size": 1.5, "mean_absolute_difference_in_changes_between_members_as_percent_of_their_mean_size": null}, "rev-vdW-DF2 against CCSD(T)-corrected": {"on_each_member's_sign": {"agree": 2, "disagree": 0}, "on_each_pair's_order": {"agree": 0, "disagree": 0, "too_close_to_tell": 1}, "mean_difference": 0.035, "mean_absolute_difference_as_percent_of_the_mean_size": 10.8, "mean_absolute_difference_in_changes_between_members_as_percent_of_their_mean_size": null}, "RPBE-D3 against CCSD(T)-corrected": {"on_each_member's_sign": {"agree": 2, "disagree": 0}, "on_each_pair's_order": {"agree": 0, "disagree": 0, "too_close_to_tell": 1}, "mean_difference": 0.035, "mean_absolute_difference_as_percent_of_the_mean_size": 10.8, "mean_absolute_difference_in_changes_between_members_as_percent_of_their_mean_size": null}, "HSE06-D3 against CCSD(T)-corrected": {"on_each_member's_sign": {"agree": 2, "disagree": 0}, "on_each_pair's_order": {"agree": 0, "disagree": 0, "too_close_to_tell": 1}, "mean_difference": -0.085, "mean_absolute_difference_as_percent_of_the_mean_size": 26.2, "mean_absolute_difference_in_changes_between_members_as_percent_of_their_mean_size": null}, "ωB97M-V against CCSD(T)-corrected": {"on_each_member's_sign": {"agree": 2, "disagree": 0}, "on_each_pair's_order": {"agree": 0, "disagree": 0, "too_close_to_tell": 1}, "mean_difference": -0.045, "mean_absolute_difference_as_percent_of_the_mean_size": 13.8, "mean_absolute_difference_in_changes_between_members_as_percent_of_their_mean_size": null}}}]}